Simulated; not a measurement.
{"formula": "Ba4As2S", "space_group": "I-42d", "property": "phonon spectrum", "method": {"name": "harmonic phonons by finite displacements in r²SCAN+rVV10", "program": "The DFT code for the forces and phonopy 4.13 for the interpolation, with our own scripts for the force constants and sums", "known_error": "In our tests of r²SCAN on insulators without moments, the highest optical frequency at Γ, without any longitudinal shift, was typically 1.3% from the measured one (91 crystals) and the entropy at 298 K 1.2% (62), with nine in ten within about 6 and 4%, but one soft polar mode was 30% too low."}, "notes": ["The force constants are from frozen waves at 4 distinct wavevectors, on a superlattice that is at least 16 Å across.", "The LO–TO splitting is from Born charges and ε∞ found by perturbation theory with r²SCAN.", "The optical frequencies at Γ are without the shift of the longitudinal modes.", "The sums over the modes are given whether or not the crystal survives to each temperature, and leave out anharmonicity and thermal expansion.", "An instability between the calculated wavevectors could be missed, as could a weak one to a uniform strain.", "The Debye temperature is that of a Debye spectrum with the same mean frequency, and can lie far from the usual one, which rests on the sound waves.", "The dispersion's lines are in the reciprocal axes of the conventional cell, and run from Γ up to the wave that doubles the primitive cell. A point with * is interpolated, which is least sure for the lowest branches, and can make a real mode imaginary. At ζ = 0 the longitudinal modes have their shift for that direction.", "Wavevectors q are in the reciprocal axes of the conventional cell.", "The remaining notes are on the crystal's structure and ground state.", "The gap in r²SCAN+rVV10 is typically 20 to 30% too narrow, by our tests."], "values": {"has_imaginary_modes": false, "highest_frequency_cm-1": 207, "optical_frequencies_at_gamma_cm-1": [47, 47, 50, 51, 52, 52, 66, 67, 77, 78, 78, 82, 82, 82, 84, 89, 98, 99, 99, 99, 103, 109, 115, 116, 116, 116, 128, 130, 133, 133, 135, 144, 144, 146, 156, 171, 171, 179, 179], "highest_longitudinal_frequency_at_gamma_cm-1": 207, "frequencies_at_zone_boundary_cm-1": {"q = (1/2, 1/2, 0)": [36, 36, 50, 50, 56, 56, 60, 60, 63, 63, 72, 72, 73, 73, 78, 78, 85, 85, 87, 87, 94, 94, 100, 100, 109, 109, 110, 110, 121, 121, 134, 134, 139, 139, 145, 145, 152, 152, 178, 178, 192, 192], "q = (1/2, 0, 1/2)": [37, 39, 46, 52, 56, 59, 60, 61, 64, 68, 68, 70, 72, 73, 78, 80, 83, 86, 90, 92, 92, 94, 99, 100, 102, 103, 112, 114, 121, 122, 134, 136, 138, 138, 142, 147, 152, 165, 171, 182, 183, 196], "q = (0, 0, 1)": [40, 40, 49, 49, 53, 53, 56, 56, 57, 57, 63, 63, 79, 79, 86, 86, 88, 88, 94, 94, 99, 99, 100, 100, 108, 108, 112, 112, 113, 113, 132, 132, 138, 138, 150, 150, 160, 160, 168, 168, 186, 186]}, "dispersion_cm-1": {"(ζ, 0, 0)": {"ζ = 0": [0, 0, 0, 47, 48, 50, 51, 52, 52, 66, 67, 77, 78, 80, 82, 82, 83, 84, 89, 99, 99, 99, 103, 109, 115, 115, 116, 116, 116, 128, 130, 133, 135, 144, 144, 146, 150, 156, 171, 178, 179, 207], "ζ = 1/2*": [28, 30, 45, 50, 51, 56, 56, 58, 64, 64, 68, 69, 70, 77, 79, 80, 84, 85, 93, 94, 96, 99, 101, 103, 107, 107, 112, 114, 120, 122, 131, 134, 137, 139, 145, 148, 154, 158, 170, 179, 182, 199], "ζ = 1": [40, 40, 49, 49, 53, 53, 56, 56, 57, 57, 63, 63, 79, 79, 86, 86, 88, 88, 94, 94, 99, 99, 100, 100, 108, 108, 112, 112, 113, 113, 132, 132, 138, 138, 150, 150, 160, 160, 168, 168, 186, 186]}, "(ζ, ζ, 0)": {"ζ = 0": [0, 0, 0, 47, 48, 50, 51, 52, 52, 66, 67, 77, 78, 80, 82, 82, 83, 84, 89, 99, 99, 99, 103, 109, 115, 115, 116, 116, 116, 128, 130, 133, 135, 144, 144, 146, 150, 156, 171, 178, 179, 207], "ζ = 1/4*": [20, 27, 40, 44, 51, 54, 54, 56, 57, 67, 69, 70, 73, 75, 80, 81, 83, 88, 90, 97, 98, 100, 101, 102, 107, 108, 114, 118, 120, 122, 132, 135, 138, 142, 143, 147, 150, 156, 174, 179, 182, 202], "ζ = 1/2": [36, 36, 50, 50, 56, 56, 60, 60, 63, 63, 72, 72, 73, 73, 78, 78, 85, 85, 87, 87, 94, 94, 100, 100, 109, 109, 110, 110, 121, 121, 134, 134, 139, 139, 145, 145, 152, 152, 178, 178, 192, 192]}, "(0, 0, ζ)": {"ζ = 0": [0, 0, 0, 47, 47, 51, 51, 52, 52, 67, 70, 77, 78, 78, 82, 82, 82, 84, 89, 99, 99, 99, 103, 109, 115, 116, 116, 116, 121, 128, 133, 133, 135, 144, 144, 146, 153, 171, 171, 179, 179, 187], "ζ = 1/2*": [30, 30, 48, 49, 49, 56, 56, 62, 62, 63, 74, 74, 75, 76, 76, 76, 80, 87, 90, 95, 95, 98, 99, 102, 108, 113, 113, 114, 120, 122, 133, 133, 139, 141, 141, 148, 154, 168, 168, 182, 185, 185], "ζ = 1": [40, 40, 49, 49, 53, 53, 56, 56, 57, 57, 63, 63, 79, 79, 86, 86, 88, 88, 94, 94, 99, 99, 100, 100, 108, 108, 112, 112, 113, 113, 132, 132, 138, 138, 150, 150, 160, 160, 168, 168, 186, 186]}}, "density_of_states": {"bin_width_cm-1": 20, "percent_of_modes": [0, 3, 15, 17, 18, 16, 10, 9, 4, 6, 0]}, "mean_frequency_cm-1": 102, "mean_frequency_by_element_cm-1": {"Ba": 81, "As": 119, "S": 151}, "debye_temperature_of_the_mean_frequency_K": 195, "widest_gap_cm-1": 0, "zero_point_energy_meV_per_atom": 18.9, "vibrational_free_energy_meV_per_atom": {"50 K": 17, "100 K": 10, "200 K": -20, "298 K": -61, "600 K": -233, "1000 K": -521}, "vibrational_entropy_J_per_K_mol_atoms": {"50 K": 8.1, "100 K": 20.2, "200 K": 35.7, "298 K": 45.3, "600 K": 62.6, "1000 K": 75.3}, "isochoric_heat_capacity_J_per_K_mol_atoms": {"50 K": 13.4, "100 K": 20.6, "200 K": 23.7, "298 K": 24.4, "600 K": 24.8, "1000 K": 24.9}, "isochoric_specific_heat_at_298_K_J_per_g_K": 0.233, "mean_on_site_force_constant_N_per_m": {"Ba": 60, "As": 68, "S": 46}, "rms_displacement_along_one_axis_at_298_K_Å": {"Ba": 0.115, "As": 0.109, "S": 0.127}, "rms_displacement_along_one_axis_at_0_K_Å": {"Ba": 0.042, "As": 0.047, "S": 0.063}, "rms_displacement_by_axis_at_298_K_Å": {"Ba": {"c": 0.116, "perpendicular to c": 0.115}, "As": {"c": 0.105, "perpendicular to c": 0.11}, "S": {"c": 0.153, "perpendicular to c": 0.112}}}, "structure": {"cell": {"a": 9.819, "c": 9.806}, "sites": [["Ba", "16e", 0.0692, 0.1837, 0.3083], ["As", "8d", 0.3729, 0.25, 0.125], ["S", "4a", 0, 0, 0]], "relaxed_in": "r²SCAN+rVV10", "starting_structure": "a guess, made by putting other elements into another crystal's structure, and relaxing or resizing it with learned potentials"}, "ground_state": {"method": "r²SCAN+rVV10", "program": "dft", "energy_above_hull_meV_per_atom": 0, "magnetic_order": "none"}, "notes_on_the_results": {"notes": ["The zone's boundary is listed only where a wave doubles the cell. The softest mode there has 84% of its kinetic energy on Ba and 14% on As, and moves the atoms mostly along c. Ba moves furthest.", "The spectrum has no gap wider than 6 cm⁻¹."]}, "run_times": {"this_property": ["r²SCAN+rVV10 single point (14 atoms, 4×4×4 k-mesh): 32 s on 4 vCPUs (AMD EPYC).", "r²SCAN+rVV10 single point, 52 runs: from 14 s (14 atoms, 4×4×4 k-mesh) to 50 s (28 atoms, 32 k-points) on 16 vCPUs, summing to 23 min.", "r²SCAN DFPT permittivity and Born charges with their ground state (14 atoms, 4×4×4 k-mesh, further k-points of its own for the field's response): 33 s on 16 vCPUs (AMD EPYC).", "phonopy, phonon spectrum and thermal properties from given force constants (14 atoms): 2 s on 4 vCPUs (AMD EPYC).", "phonopy, phonon density of states from given force constants (14 atoms): 1 s on 4 vCPUs (AMD EPYC).", "phonopy, phonon dispersion from given force constants (14 atoms): 1 s on 4 vCPUs (AMD EPYC).", "Together these used 6.2 vCPU-hours."]}}